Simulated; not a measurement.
{"property": "how strain changes a point defect's energies", "host": "rock-salt MgO", "formula": "MgO", "defect": "Ga on a site of Mg paired with a vacancy of O", "symbol": "Ga_Mg–v_O", "method": "Plane-wave PAW DFT, in a supercell of 160 sites with one k-point away from Γ, Gaussian smearing of 0.01 eV and no symmetry, at 0 K and without vibrations, dispersion or spin–orbit coupling. Each charge starts from its own lowest site, structure and spin, which a search of many sites, rebonded shapes and random moves had found in r²SCAN and HSE06, without strain and with an older build. HSE06 relaxed the atoms to 0.005 eV/Å without strain, and to 0.01 at each strain of the series. DD-r²SCAN and r²SCAN each moved the atoms again, without strain. Each method has its own lattice and elastic constants, and its cutoff's middle is 510 eV in HSE06, 570 eV in DD-r²SCAN and 570 eV in r²SCAN. DD-r²SCAN is a dielectric-dependent global hybrid on r²SCAN, whose 33.3% of exact exchange is the inverse of r²SCAN's optical permittivity. G₀W₀ gives only the slope of the host's gap, on r²SCAN's orbitals and lattice and among 6×6×6 k-points. Each relaxed cell was searched for lower electronic states, with an open shell's net spin held. A strained one starts from the unstrained structure and magnetic order, so another form may come lower under strain. Dipoles come from the stress less the perfect supercell's, averaged over the defect's own symmetry. Charged formation energies have Kumagai and Oba's correction, with r²SCAN's static permittivity and its slope in the strain. Their dipoles take the band edge's own slope, in place of the program's estimated offset.", "known_error": "Against measurements, and as a share of their mean size, HSE06 missed the volumes of 12 dopants in Si, Ge, GaAs and diamond by 20% on average, the pressure shifts of 16 levels in Si, Ge, GaAs and InP by 19%, and the traceless dipoles of 6 defects in Si and diamond by 26%, with every clear sign right. Most of those levels' shifts are largely the band's own. No other host was checked, and so no oxide or nitride.", "definitions": "Strain and stress are positive in tension. The conventional cell's a lies along x and its b in the plane of x and y, and tensors are listed as xx, yy, zz, yz, xz and xy. The elastic dipole is minus the formation energy's slope in the strain, with the atoms' chemical potentials fixed. The relaxation volume is that energy's slope in the pressure, where 1 Å³ is 6.24 meV/GPa. It's the crystal's change of volume at a fixed number of sites. An atom's listed neighbours are only its nearest, and may leave out bonds that are over about a tenth longer. So these volumes and the series leave out the new site that a vacancy's atom may take elsewhere, which its formation volume and enthalpy would include. A charged defect's values depend on where its electrons go, and have the Fermi level tied to the valence band's top unless they name the conduction band. Where a strain splits either edge, dipoles and slopes take its mean, while the series takes the highest valence state and the lowest conduction one. Under biaxial strain the crystal is a film on the named plane with a free face, and under uniaxial stress a bar along the named direction with free sides, both by linear elasticity. Slopes are for the printed orientation under each equivalent plane or direction. The series takes at each sign the one that lowers the energy most, as if the defect could turn. Each charge is oriented and turned by itself, so the difference of two charges' printed slopes needn't be a level's.", "notes": ["By the search it can also take the charge +2 and +3, at which it wasn't strained.", "All the methods share a supercell and k-point that needn't have the host's symmetry. Where an unpaired electron has nearly equal orbitals to choose from, that can pick one or turn the dipole."], "host_crystal": {"space_group": "Fm-3m", "a_b_c_Å": {"HSE06": [4.202, 4.202, 4.202], "DD-r²SCAN": [4.166, 4.166, 4.166], "r²SCAN": [4.204, 4.204, 4.204]}, "volume_per_atom_Å3": {"HSE06": 9.27, "DD-r²SCAN": 9.04, "r²SCAN": 9.29}, "bulk_modulus_GPa": {"HSE06": 167, "DD-r²SCAN": 181, "r²SCAN": 167}, "elastic_constants_in_HSE06_GPa": {"C11": 306, "C12": 97, "C44": 155}, "band_gap_eV": {"HSE06": 6.55, "DD-r²SCAN": 8.94, "r²SCAN": 5.69}, "gap_under_pressure_meV_per_GPa": {"HSE06": 64.5, "DD-r²SCAN": 64.7, "r²SCAN": 61.2, "G₀W₀": 73.0}, "dipole_to_add_per_unit_charge_for_the_conduction_band_in_HSE06_eV": [10.8, 10.8, 10.8, 0.0, 0.0, 0.0]}, "states": [{"charge": 1, "net_spin_μB": 0, "structure_in_HSE06": {"point_group_within_0.1_Å": "4mm", "in_words": "One Ga has 5 O at 2.11 to 2.18 Å and 4 Mg at 2.88 Å, and lies 0.21 Å from a site of Mg, which in the perfect crystal has 6 neighbours at a mean 2.10 Å. A site of O, which in the perfect crystal has 6 neighbours at a mean 2.10 Å, is empty, with 1 Ga at 1.89 Å and 5 Mg at 2.18 to 2.20 Å from its middle.", "nearest_atoms_Å": ["Ga 0.00 0.00 0.94", "O -2.10 0.00 1.16", "O 2.10 0.00 1.16", "O 0.00 2.10 1.16", "O 0.00 -2.10 1.16", "Mg -2.18 0.00 -0.94", "Mg 0.00 2.18 -0.94", "O 0.00 0.00 3.13", "Mg 0.00 -2.18 -0.94", "Mg 2.18 0.00 -0.94", "Mg 0.00 0.00 -3.15"]}, "Bader_charges_and_volumes_in_HSE06": "Ga +0.62 e and 17.2 Å³; the perfect host's Mg +1.74 e and 4.5 Å³; the perfect host's O -1.74 e and 14.1 Å³", "elastic_dipole_eV": {"HSE06": [2.4, 2.4, -1.1, 0.0, 0.0, 0.0], "DD-r²SCAN": [2.1, 2.1, -1.4, 0.0, 0.0, 0.0], "r²SCAN": [2.7, 2.7, -0.9, 0.0, 0.0, 0.0]}, "relaxation_volume_Å3": {"HSE06": 1.2, "DD-r²SCAN": 0.8, "r²SCAN": 1.4}, "relaxation_volume_with_the_Fermi_level_at_the_conduction_band_Å3": {"HSE06": 11.5, "DD-r²SCAN": 11.2, "r²SCAN": 11.2}, "slopes_of_the_formation_energy": {"meV_per_%_of_biaxial_strain": {"(0 0 1)": {"HSE06": -55, "DD-r²SCAN": -50, "r²SCAN": -60}, "(0 1 0), (1 0 0)": {"HSE06": 2, "DD-r²SCAN": 5, "r²SCAN": -1}}, "meV_per_%_of_strain_under_uniaxial_stress": {"[1 1 0], [1 -1 0]": {"HSE06": -26, "DD-r²SCAN": -24, "r²SCAN": -28}, "[1 0 -1], [0 1 1], [1 0 1], [0 1 -1]": {"HSE06": 1, "DD-r²SCAN": 2, "r²SCAN": -1}}}}, {"charge": 0, "net_spin_μB": 1, "structure_in_HSE06": {"point_group_within_0.04_Å": "4mm", "in_words": "One Ga has 5 O at 2.23 to 2.33 Å and 4 Mg at 2.86 Å, and lies 0.22 Å from a site of Mg, which in the perfect crystal has 6 neighbours at a mean 2.10 Å. A site of O, which in the perfect crystal has 6 neighbours at a mean 2.10 Å, is empty, with 1 Ga at 1.88 Å and 5 Mg at 2.15 to 2.16 Å from its middle. The largest moments, in μB, are 0.22 on Ga and 0.14 on Mg.", "nearest_atoms_Å": ["Ga 0.00 0.00 -0.94", "Mg 0.00 0.00 3.09", "Mg 0.00 2.16 0.94", "Mg -2.16 0.00 0.94", "Mg 0.00 -2.16 0.94", "Mg 2.16 0.00 0.94", "O -2.22 0.00 -1.18", "O 0.00 2.22 -1.18", "O 2.21 0.00 -1.17", "O 0.00 -2.22 -1.18", "O 0.00 0.00 -3.27"]}, "elastic_dipole_eV": {"HSE06": [8.6, 8.6, 5.1, 0.0, 0.0, 0.0], "DD-r²SCAN": [8.2, 8.2, 5.1, 0.0, 0.0, 0.0], "r²SCAN": [8.3, 8.3, 5.0, 0.0, 0.0, 0.0]}, "relaxation_volume_Å3": {"HSE06": 7.1, "DD-r²SCAN": 6.4, "r²SCAN": 6.9}, "slopes_of_the_formation_energy": {"meV_per_%_of_biaxial_strain": {"(0 0 1)": {"HSE06": -138, "DD-r²SCAN": -134, "r²SCAN": -136}, "(0 1 0), (1 0 0)": {"HSE06": -82, "DD-r²SCAN": -84, "r²SCAN": -82}}, "meV_per_%_of_strain_under_uniaxial_stress": {"[1 1 0], [1 -1 0]": {"HSE06": -66, "DD-r²SCAN": -63, "r²SCAN": -65}, "[1 0 -1], [0 1 1], [1 0 1], [0 1 -1]": {"HSE06": -39, "DD-r²SCAN": -39, "r²SCAN": -39}}}}, {"charge": -1, "net_spin_μB": 0, "structure_in_HSE06": {"point_group_within_0.1_Å": "4mm", "in_words": "One Ga has 4 O at 2.31 Å, 1 O at 2.48 Å and 4 Mg at 2.87 to 2.88 Å, and lies 0.18 Å from a site of Mg, which in the perfect crystal has 6 neighbours at a mean 2.10 Å. A site of O, which in the perfect crystal has 6 neighbours at a mean 2.10 Å, is empty, with 1 Ga at 1.92 Å and 5 Mg at 2.09 to 2.14 Å from its middle.", "nearest_atoms_Å": ["Ga 0.00 0.00 -0.96", "Mg 0.00 0.00 3.05", "Mg 0.00 2.14 0.96", "Mg -2.14 0.00 0.96", "Mg 0.00 -2.14 0.96", "Mg 2.14 0.00 0.96", "O -2.31 0.00 -1.14", "O 0.00 2.31 -1.13", "O 2.30 0.00 -1.13", "O 0.00 -2.31 -1.13", "O 0.00 0.00 -3.44"]}, "Bader_charges_and_volumes_in_HSE06": "Ga +0.21 e and 17.0 Å³", "elastic_dipole_eV": {"HSE06": [16.2, 16.2, 13.2, 0.0, 0.0, 0.0], "DD-r²SCAN": [17.3, 17.3, 14.2, 0.0, 0.0, 0.0], "r²SCAN": [15.6, 15.6, 12.7, 0.0, 0.0, 0.0]}, "relaxation_volume_Å3": {"HSE06": 14.6, "DD-r²SCAN": 14.4, "r²SCAN": 14.1}, "relaxation_volume_with_the_Fermi_level_at_the_conduction_band_Å3": {"HSE06": 4.3, "DD-r²SCAN": 4.1, "r²SCAN": 4.3}, "slopes_of_the_formation_energy": {"meV_per_%_of_biaxial_strain": {"(0 0 1)": {"HSE06": -240, "DD-r²SCAN": -261, "r²SCAN": -234}, "(0 1 0), (1 0 0)": {"HSE06": -190, "DD-r²SCAN": -211, "r²SCAN": -188}}, "meV_per_%_of_strain_under_uniaxial_stress": {"[1 1 0], [1 -1 0]": {"HSE06": -115, "DD-r²SCAN": -122, "r²SCAN": -111}, "[1 0 -1], [0 1 1], [1 0 1], [0 1 -1]": {"HSE06": -91, "DD-r²SCAN": -99, "r²SCAN": -89}}}}], "levels": [{"transition": "(+1/0)", "above_the_valence_band_eV": {"HSE06": 5.53, "DD-r²SCAN": 6.95, "r²SCAN": 4.69}, "growth_of_its_distance_from_the_valence_band_meV_per_GPa": {"HSE06": 37, "DD-r²SCAN": 35, "r²SCAN": 34}, "growth_of_its_distance_from_the_conduction_band_meV_per_GPa": {"HSE06": 28, "DD-r²SCAN": 30, "r²SCAN": 27}}, {"transition": "(0/-1)", "above_the_valence_band_eV": {"HSE06": 5.86, "DD-r²SCAN": 7.44, "r²SCAN": 5.16}, "growth_of_its_distance_from_the_valence_band_meV_per_GPa": {"HSE06": 47, "DD-r²SCAN": 50, "r²SCAN": 44}, "growth_of_its_distance_from_the_conduction_band_meV_per_GPa": {"HSE06": 18, "DD-r²SCAN": 14, "r²SCAN": 17}}], "agreement_of_the_methods": "Each of the defect's volumes and slopes has 3 methods. Of the 19 that aren't close to zero, they agree on every sign, and their range is a median 10% of the largest size. They agree on the order of the charges' volumes.", "series_in_HSE06": {"hydrostatic_pressure": {"volume_change_%": [-1.5, 0.0, 1.5], "pressure_GPa": [2.59, 0.0, -2.42], "band_gap_eV": [6.718, 6.554, 6.395], "charge_+1": {"change_in_formation_energy_meV": [17, 0, -21], "the_same_at_the_conduction_band_meV": [180, 0, -180], "mean_distance_from_Ga_to_its_5_nearest_O_Å": [2.117, 2.127, 2.139], "mean_distance_from_an_empty_site_of_O_to_its_neighbours_Å": [2.118, 2.134, 2.15]}, "charge_0": {"change_in_formation_energy_meV": [109, 0, -113], "mean_distance_from_Ga_to_its_5_nearest_O_Å": [2.23, 2.248, 2.267], "mean_distance_from_an_empty_site_of_O_to_its_neighbours_Å": [2.096, 2.112, 2.128]}, "charge_-1": {"change_in_formation_energy_meV": [227, 0, -228], "mean_distance_from_Ga_to_its_5_nearest_O_Å": [2.331, 2.345, 2.36], "mean_distance_from_an_empty_site_of_O_to_its_neighbours_Å": [2.08, 2.095, 2.111]}, "(+1/0)_above_the_valence_band_eV": [5.623, 5.53, 5.438], "(0/-1)_above_the_valence_band_eV": [5.976, 5.859, 5.744]}, "biaxial_strain_on_(0 0 1)_unless_another_is_named": {"strain_%": [-2.0, -1.0, 0.0, 1.0, 2.0], "stress_GPa": [-7.76, -3.63, 0.0, 3.2, 6.02], "volume_change_per_unit_strain": 1.36, "band_gap_eV": [6.792, 6.671, 6.554, 6.392, 6.232], "rise_of_the_valence_top_beyond_its_mean_slope_meV": [51, 29, 0, 15, 28], "charge_+1": {"plane": ["(0 1 0)", "(0 1 0)", null, "(0 0 1)", "(0 0 1)"], "change_in_formation_energy_meV": [26, 21, 0, -48, -110], "the_same_at_the_conduction_band_meV": [263, 138, 0, -210, -433], "mean_distance_from_Ga_to_its_5_nearest_O_Å": [2.113, 2.12, 2.127, 2.143, 2.164], "mean_distance_from_an_empty_site_of_O_to_its_neighbours_Å": [2.109, 2.121, 2.134, 2.152, 2.17]}, "charge_0": {"plane": ["(0 1 0)", "(0 1 0)", null, "(0 0 1)", "(0 0 1)"], "change_in_formation_energy_meV": [150, 79, 0, -144, -298], "mean_distance_from_Ga_to_its_5_nearest_O_Å": [2.219, 2.233, 2.248, 2.268, 2.287], "mean_distance_from_an_empty_site_of_O_to_its_neighbours_Å": [2.086, 2.099, 2.112, 2.131, 2.15]}, "charge_-1": {"plane": ["(0 1 0)", "(0 1 0)", null, "(0 0 1)", "(0 0 1)"], "change_in_formation_energy_meV": [322, 160, 0, -256, -513], "mean_distance_from_Ga_to_its_5_nearest_O_Å": [2.323, 2.336, 2.345, 2.363, 2.382], "mean_distance_from_an_empty_site_of_O_to_its_neighbours_Å": [2.07, 2.083, 2.095, 2.112, 2.129]}, "(+1/0)_above_the_valence_band_eV": [5.655, 5.588, 5.53, 5.434, 5.343], "(0/-1)_above_the_valence_band_eV": [6.03, 5.94, 5.859, 5.747, 5.643]}, "uniaxial_stress_along_[1 1 0]_unless_another_is_named": {"strain_%": [-1.0, 0.0, 1.0], "stress_GPa": [-3.36, 0.0, 3.15], "volume_change_per_unit_strain": 0.65, "band_gap_eV": [6.59, 6.554, 6.438], "rise_of_the_valence_top_beyond_its_mean_slope_meV": [33, 0, 45], "charge_+1": {"direction": ["[1 0 -1]", null, "[1 1 0]"], "change_in_formation_energy_meV": [29, 0, 16], "the_same_at_the_conduction_band_meV": [65, 0, -100], "mean_distance_from_Ga_to_its_5_nearest_O_Å": [2.124, 2.127, 2.135], "mean_distance_from_an_empty_site_of_O_to_its_neighbours_Å": [2.128, 2.134, 2.142]}, "charge_0": {"direction": ["[1 0 -1]", null, "[1 1 0]"], "change_in_formation_energy_meV": [35, 0, -69], "mean_distance_from_Ga_to_its_5_nearest_O_Å": [2.24, 2.248, 2.258], "mean_distance_from_an_empty_site_of_O_to_its_neighbours_Å": [2.106, 2.112, 2.121]}, "charge_-1": {"direction": ["[1 0 -1]", null, "[1 1 0]"], "change_in_formation_energy_meV": [54, 0, -163], "mean_distance_from_Ga_to_its_5_nearest_O_Å": [2.34, 2.345, 2.354], "mean_distance_from_an_empty_site_of_O_to_its_neighbours_Å": [2.089, 2.095, 2.103]}, "(+1/0)_above_the_valence_band_eV": [5.537, 5.53, 5.445], "(0/-1)_above_the_valence_band_eV": [5.878, 5.859, 5.765]}}, "run_times": ["HSE06 relaxation and search for lower states of the perfect supercell, in the DFT code (160 atoms): 27 s on one H100.", "HSE06 relaxation and search for lower states, in the DFT code, 3 runs (159 atoms): 26 to 28 s each on one H100.", "HSE06 relaxations and searches for lower states under strain of the perfect supercell, in the DFT code (160 atoms): 40 s on one H100.", "HSE06 relaxations and searches for lower states under strain of the perfect supercell, in the DFT code, 4 runs (160 atoms): 38 to 82 s each on one H200.", "HSE06 relaxations and searches for lower states under strain, in the DFT code, 3 runs (159 atoms): 159 to 170 s each on one H100.", "DD-r²SCAN relaxation and search for lower states of the perfect supercell, in the DFT code (160 atoms): 33 s on one H200.", "DD-r²SCAN relaxation and search for lower states, in the DFT code, 3 runs (159 atoms): 54 to 71 s each on one H100.", "r²SCAN relaxation and search for lower states of the perfect supercell, in the DFT code (160 atoms): 104 s on 8 vCPUs (AMD EPYC).", "r²SCAN relaxation and search for lower states, in the DFT code, 3 runs (159 atoms): 177 to 361 s each on 8 vCPUs (AMD EPYC 9755)."]}